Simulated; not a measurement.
{"material": "Pbca HfO₂(010) on R-3m Sr₃P₂O₈(01-12)", "family": "junctions of semiconductors and insulators", "design": {"substrate": "Sr3P2O8", "film": "HfO2 Pbca", "fit": 1}, "method": "One abrupt interface between two stoichiometric slabs in vacuum, at 0 K, with the film strained to the substrate. Indices are on the axes of each space group's standard setting. Each crystal was relaxed beforehand in r²SCAN+rVV10 in VASP. The learned potential PET-MAD ranked its faces and endings, and with D3 chose the arrangement, and but for magnetic metals and some other magnets set the film's thinning and inner displacements and each slab's far face, which DFT holds as they are. r²SCAN+rVV10 in our DFT code (PAW, 480 eV, dipole correction) relaxed up to 6 Å on each side of the interface, and the same atoms of each slab alone, for up to three pairs of endings. The values are those of the pair with the highest work of separation less the cost of its two cuts, which is the potential's less what the bare slabs gain in DFT. That pair's bare film is then compared, by its shape, with a table, made once beforehand, of the substrates that this library's calculations relaxed for the same cut of its face. Here the most like of them lies clearly above the lowest in a cell that tiles this one, of those with no more paired anions. So the film is also started from that lowest slab, strained to fit, and relaxed and run in the same way as the search's. It ends 0.12 J/m² lower, so the work of separation, the film's bare levels and the dipole are that film's. The field that carries the film's band edges to the interface in the joined cell is still fitted with the search's own film. Band edges are those of the unstrained bulk crystals in HSE06, plus any spin–orbit shift, lined up by the atoms' potentials in each slab's middle, and followed to the interface along any field there. The spin–orbit shifts of Sr₃P₂O₈ and HfO₂ are from r²SCAN in VASP.", "check_against_measurements": {"summary": "The valence offsets were compared with published measurements on 103 pairs, whatever face was measured, and the conduction offsets on 40, many of them derived from measured gaps. They were 0.91 and 0.93 eV off (root mean square). Half of the valence offsets were within 0.38 eV, but 19 missed by over 1 eV, and the worst by 3.9 eV. Sorted afterwards, those with a face that is said to be made neutral by a partly filled plane, or with a warning of a field, did no better than predicting no change, and those with a gap of over 6 eV were about 1.2 eV off. The work and the dipole are unchecked. About a fifth of the library was added after this comparison: most of its magnets, ordered alloys and semimetals, every crystal of over 24 atoms, and those with Pr, Nd or a noble gas.", "properties": {"valence offset": {"bar": "missed, with a mean error in a change of 0.92 eV, against a bar of 0.35 and 1.76 for predicting no change", "least_change_taken_as_resolved": "0.95 eV"}, "conduction offset": {"bar": "missed, with a mean error in a change of 0.70 eV, against a bar of 0.35 and 1.42 for predicting no change", "least_change_taken_as_resolved": "0.95 eV"}}}, "known_limit": "Our DFT code often warns that a k-mesh, which is shifted off Γ, lacks the crystal's symmetry. For 107 bulk crystals with that warning, the HSE06 gaps were within 0.1 eV of VASP's. Its effect on the slabs is untested.", "warnings": ["Nothing tests how far the two crystals would react in time, or whether this interface could be grown. Other faces, endings or oxygen contents can give very different values."], "caution": "Some of these results are doubtful; see the notes after them.", "substrate": {"formula": "Sr3P2O8", "space_group": "R-3m", "lattice_lengths_A": [5.363, 5.363, 19.742], "face": "(01-12)", "cells_in_the_ending": 1, "outer_planes_before_relaxing": "SrO, O at 0.4 Å, P at 1.1 Å, SrO₄ at 1.9 Å", "on_the_relaxed_bare_face": "each element's outermost atom lies at a depth of 0.0 Å for O, 0.5 Å for Sr and 1.1 Å for P", "hse06_gap_eV": 7.53, "r2scan_rvv10_gap_without_spin_orbit_coupling_eV": 6.48, "spin_orbit_coupling_included": true, "bare_ionisation_energy_eV": 7.06, "bare_electron_affinity_eV": -0.48}, "film": {"formula": "HfO2", "space_group": "Pbca", "lattice_lengths_A": [5.037, 9.968, 5.214], "face": "(010)", "cells_in_the_ending": 1, "outer_planes_before_relaxing": "O₂, Hf₂ at 0.9 Å, O₂ at 1.8 Å, O₂ at 2.3 Å", "on_the_relaxed_bare_face": "each element's outermost atom lies at a depth of 0.0 Å for O and 1.1 Å for Hf", "note": "The lattice lengths are the unstrained crystal's, and the bare levels the strained film's.", "hse06_gap_eV": 5.99, "r2scan_rvv10_gap_without_spin_orbit_coupling_eV": 4.88, "spin_orbit_coupling_included": true, "bare_ionisation_energy_eV": 8.99, "bare_electron_affinity_eV": 3.0}, "fit": "3 cells of HfO₂(010) on 2 of Sr₃P₂O₈(01-12), with [001] along [2-1-10], in 78.0 Å² and 274 atoms; the film is strained by +2.9% and −3.7% in the plane and +0.1% along its normal", "values": {"valence_offset_eV": -0.3, "conduction_offset_eV": -1.84, "work_of_separation_J_per_m2": 1.51, "shortest_distance_across_A": 2.19, "interface_dipole_eV": 1.63, "alignment": "staggered (type II), with the lower conduction edge in HfO₂ and the higher valence edge in Sr₃P₂O₈"}, "standard_errors": {}, "definitions": {"valence_offset_eV": "The film's valence edge less the substrate's.", "conduction_offset_eV": "The film's conduction edge less the substrate's.", "work_of_separation_J_per_m2": "The energy to part the interface into two relaxed slabs, with the film still strained.", "shortest_distance_across_A": "The shortest distance between an atom of the substrate and one of the film.", "interface_dipole_eV": "How far joining raises the film's levels against the substrate's, from where a common vacuum level puts them."}, "search": ["the learned potential PET-MAD, with D3's dispersion, relaxed 32 placings, and has a work of separation of 1.71 J/m² for this one, against its own bare slabs", "Sr₃P₂O₈ ends, before relaxing and in one cell of its face, in SrO, O at 0.4 Å, P at 1.1 Å, SrO₄ at 1.9 Å", "HfO₂ ends, before relaxing and in one cell of its face, in O₂, Hf₂ at 0.9 Å, O₂ at 1.8 Å, O₂ at 2.3 Å"], "other_endings": [], "bonding": "shortest distance across 2.19 Å (Hf–O, the film's atom first); contacts within 1.17 times their covalent radii and 0.7 Å of both atoms' shortest: Hf–O 5.1 per nm² at 2.19–2.20 Å, O–Sr 10.3 per nm² at 2.31–2.92 Å", "structure": {"cell_A": [[5.363, 0.0, 0.0], [0.0, 14.546, 0.0], [0.0, 0.0, 56.0]], "symbols": "O Sr O P O O Sr O O P O Sr O O Sr O P O O Sr O O P O Sr O O Sr O P O O Sr O O P O Sr O O Sr O P O O Sr O O P O Sr O O Sr O P O O Sr O O P O Sr O O Sr O P O O Sr O O P O Sr O O Sr O P O O Sr O O P O Sr O O Sr O P O O Sr O O P O Sr O O Sr O P O O Sr O O P O Sr O O Sr O P O O Sr O O P O Sr O O O Hf Hf O O O O Hf Hf O O O O Hf Hf O O O O Hf Hf O O O O Hf Hf O O O O Hf Hf O O O O Hf Hf O O O O Hf Hf O O O O Hf Hf O O O O Hf Hf O O O O Hf Hf O O O O Hf Hf O O O O Hf Hf O O O O Hf Hf O O O O Hf Hf O O O O Hf Hf O O O O Hf Hf O O O O Hf Hf O O O O Hf Hf O O O O Hf Hf O O O O Hf Hf O O O O Hf Hf O O O O Hf Hf O O O O Hf Hf O O", "substrate_atoms": 130, "positions_from_the_learned_potential_A": [[2.68, 3.68, 7.42], [5.36, 3.05, 7.91], [2.69, 6.2, 8.03], [2.68, 4.77, 8.51], [3.99, 1.55, 9.36], [1.38, 1.55, 9.36], [0.0, 6.7, 9.53], [1.41, 4.54, 9.43], [3.96, 4.54, 9.43], [2.68, 1.38, 10.17], [2.68, 7.27, 10.85], [0.0, 2.97, 11.21], [2.68, 2.47, 11.28], [5.36, 5.54, 11.75], [2.68, 5.03, 11.82], [0.0, 0.75, 12.17], [0.0, 6.64, 12.84], [1.26, 3.48, 13.53], [4.11, 3.48, 13.53], [2.68, 1.34, 13.62], [4.11, 6.48, 13.72], [1.26, 6.48, 13.72], [5.36, 3.31, 14.41], [5.36, 1.93, 15.06], [2.68, 4.93, 15.35], [0.0, 4.4, 15.5], [2.68, 0.25, 15.95], [0.0, 7.0, 16.09], [2.68, 2.73, 16.39], [2.68, 1.35, 17.04], [3.94, 5.45, 17.73], [1.42, 5.45, 17.73], [0.0, 3.32, 17.83], [1.42, 1.18, 17.92], [3.94, 1.18, 17.92], [2.68, 5.29, 18.61], [2.68, 3.9, 19.26], [0.0, 6.91, 19.56], [2.68, 6.38, 19.7], [0.0, 2.23, 20.15], [2.68, 1.7, 20.3], [0.0, 4.71, 20.59], [0.0, 3.33, 21.24], [1.26, 0.16, 21.93], [4.11, 0.16, 21.93], [2.68, 5.3, 22.03], [4.11, 3.16, 22.12], [1.26, 3.16, 22.12], [5.36, 7.22, 22.82], [5.33, 5.79, 23.33], [2.7, 1.42, 23.87], [0.01, 0.98, 23.98], [2.66, 3.89, 24.42], [0.01, 3.66, 24.3], [2.55, 6.39, 24.46], [2.61, 5.15, 25.34], [3.65, 1.45, 26.53], [1.29, 1.99, 26.73], [5.34, 14.31, 26.87], [1.36, 5.03, 26.23], [3.91, 5.16, 26.14], [2.52, 1.6, 27.56], [2.12, 0.31, 28.34], [5.05, 3.6, 27.51], [3.03, 2.65, 28.6], [2.68, 10.96, 7.42], [5.36, 10.32, 7.91], [2.69, 13.47, 8.03], [2.68, 12.04, 8.51], [3.99, 8.83, 9.36], [1.38, 8.83, 9.36], [0.0, 13.98, 9.53], [1.41, 11.82, 9.43], [3.96, 11.81, 9.43], [2.68, 8.65, 10.17], [2.68, 14.54, 10.85], [0.0, 10.24, 11.21], [2.68, 9.74, 11.28], [5.36, 12.82, 11.75], [2.68, 12.31, 11.82], [0.0, 8.02, 12.17], [0.0, 13.92, 12.84], [1.26, 10.75, 13.53], [4.11, 10.75, 13.53], [2.68, 8.61, 13.62], [4.11, 13.75, 13.72], [1.26, 13.75, 13.72], [5.36, 10.58, 14.41], [5.36, 9.2, 15.06], [2.68, 12.21, 15.35], [0.0, 11.68, 15.5], [2.68, 7.53, 15.95], [0.0, 14.27, 16.09], [2.68, 10.0, 16.39], [2.68, 8.62, 17.04], [3.94, 12.73, 17.73], [1.42, 12.73, 17.73], [0.0, 10.59, 17.83], [1.42, 8.45, 17.92], [3.94, 8.45, 17.92], [2.68, 12.56, 18.61], [2.68, 11.18, 19.26], [0.0, 14.18, 19.56], [2.68, 13.65, 19.7], [0.0, 9.5, 20.15], [2.68, 8.97, 20.3], [0.0, 11.98, 20.59], [0.0, 10.6, 21.24], [1.26, 7.43, 21.93], [4.11, 7.43, 21.93], [2.68, 12.57, 22.03], [4.11, 10.43, 22.12], [1.26, 10.43, 22.12], [0.0, 14.5, 22.82], [0.03, 13.06, 23.33], [2.66, 8.69, 23.87], [5.35, 8.26, 23.98], [2.71, 11.16, 24.42], [5.35, 10.93, 24.3], [2.81, 13.67, 24.46], [2.76, 12.42, 25.34], [4.08, 9.26, 26.73], [1.71, 8.72, 26.53], [0.02, 7.04, 26.88], [1.46, 12.43, 26.14], [4.01, 12.3, 26.22], [2.84, 8.87, 27.56], [3.24, 7.58, 28.34], [0.31, 10.88, 27.51], [2.33, 9.92, 28.6], [3.28, 7.74, 48.57], [2.09, 5.32, 48.58], [1.68, 7.01, 47.62], [3.68, 4.58, 47.62], [5.23, 5.84, 46.8], [0.13, 3.41, 46.8], [2.68, 5.91, 46.2], [2.68, 8.34, 46.2], [1.1, 4.67, 45.36], [4.26, 7.1, 45.36], [4.68, 4.13, 44.44], [0.68, 6.55, 44.44], [3.38, 6.56, 43.58], [1.98, 4.14, 43.58], [1.53, 7.11, 42.66], [3.83, 4.68, 42.66], [5.3, 8.28, 41.75], [0.06, 5.86, 41.75], [2.74, 3.46, 41.27], [2.61, 5.88, 41.27], [1.15, 4.63, 40.36], [4.21, 7.05, 40.36], [4.67, 5.18, 39.45], [0.68, 7.6, 39.45], [3.36, 7.6, 38.59], [1.99, 5.18, 38.59], [1.53, 7.06, 37.67], [3.83, 4.63, 37.67], [5.3, 5.88, 36.76], [0.06, 3.46, 36.76], [2.74, 5.86, 36.29], [2.61, 8.28, 36.28], [1.14, 4.69, 35.37], [4.21, 7.11, 35.37], [4.64, 4.15, 34.48], [0.67, 6.55, 34.43], [3.33, 6.57, 33.6], [1.96, 4.13, 33.6], [1.53, 7.11, 32.65], [3.76, 4.71, 32.7], [5.35, 8.3, 31.75], [5.29, 5.91, 31.75], [2.73, 3.45, 31.31], [2.54, 5.87, 31.2], [1.0, 4.6, 30.54], [4.31, 7.1, 30.2], [5.04, 5.42, 29.22], [0.56, 7.85, 29.31], [3.28, 12.59, 48.57], [2.09, 10.17, 48.58], [1.68, 11.86, 47.62], [3.68, 9.43, 47.62], [5.23, 10.69, 46.8], [0.13, 8.26, 46.8], [2.68, 10.76, 46.2], [2.68, 13.19, 46.2], [1.1, 9.52, 45.36], [4.26, 11.95, 45.36], [4.68, 8.98, 44.44], [0.68, 11.4, 44.44], [3.38, 11.41, 43.58], [1.98, 8.99, 43.58], [1.53, 11.96, 42.66], [3.83, 9.53, 42.66], [5.3, 13.13, 41.75], [0.06, 10.71, 41.75], [2.74, 8.3, 41.27], [2.61, 10.73, 41.27], [1.15, 9.48, 40.36], [4.21, 11.9, 40.36], [4.67, 10.03, 39.45], [0.68, 12.45, 39.45], [3.36, 12.45, 38.59], [1.99, 10.03, 38.59], [1.53, 11.9, 37.67], [3.83, 9.48, 37.67], [5.3, 10.73, 36.76], [0.06, 8.31, 36.76], [2.74, 10.71, 36.29], [2.61, 13.13, 36.28], [1.14, 9.54, 35.37], [4.21, 11.96, 35.37], [4.68, 8.98, 34.45], [0.72, 11.43, 34.48], [3.4, 11.4, 33.6], [2.0, 8.97, 33.59], [1.59, 11.98, 32.7], [3.82, 9.5, 32.67], [0.06, 13.19, 31.75], [0.08, 10.74, 31.9], [2.8, 8.27, 31.26], [2.63, 10.72, 31.31], [1.16, 9.44, 30.39], [4.36, 11.88, 30.55], [4.85, 10.21, 29.56], [0.32, 12.7, 29.22], [3.28, 2.89, 48.57], [2.09, 0.47, 48.58], [1.68, 2.16, 47.62], [3.68, 14.28, 47.62], [5.23, 0.99, 46.8], [0.13, 13.11, 46.8], [2.68, 1.06, 46.2], [2.68, 3.49, 46.2], [1.1, 14.37, 45.36], [4.26, 2.25, 45.36], [4.68, 13.82, 44.44], [0.68, 1.7, 44.44], [3.38, 1.71, 43.58], [1.98, 13.84, 43.58], [1.53, 2.26, 42.66], [3.83, 14.38, 42.66], [5.3, 3.43, 41.75], [0.06, 1.01, 41.75], [2.74, 13.15, 41.27], [2.61, 1.03, 41.27], [1.15, 14.33, 40.36], [4.21, 2.2, 40.36], [4.67, 0.33, 39.45], [0.68, 2.76, 39.45], [3.36, 2.76, 38.59], [1.99, 0.33, 38.59], [1.53, 2.21, 37.67], [3.83, 14.33, 37.67], [5.3, 1.03, 36.76], [0.06, 13.15, 36.76], [2.74, 1.01, 36.29], [2.61, 3.43, 36.28], [1.14, 14.38, 35.37], [4.21, 2.26, 35.37], [4.69, 13.82, 34.43], [0.68, 1.7, 34.45], [3.36, 1.7, 33.59], [2.03, 13.84, 33.6], [1.53, 2.22, 32.67], [3.83, 14.39, 32.65], [5.28, 3.47, 31.9], [0.01, 1.03, 31.74], [2.82, 13.14, 31.2], [2.55, 1.0, 31.26], [1.05, 14.38, 30.19], [4.2, 2.17, 30.4], [4.8, 0.57, 29.3], [0.51, 2.94, 29.56]], "relaxed_positions_A": [[2.68, 3.68, 7.42], [5.36, 3.05, 7.91], [2.69, 6.2, 8.03], [2.68, 4.77, 8.51], [3.99, 1.55, 9.36], [1.38, 1.55, 9.36], [0.0, 6.7, 9.53], [1.41, 4.54, 9.43], [3.96, 4.54, 9.43], [2.68, 1.38, 10.17], [2.68, 7.27, 10.85], [0.0, 2.97, 11.21], [2.68, 2.47, 11.28], [5.36, 5.54, 11.75], [2.68, 5.03, 11.82], [0.0, 0.75, 12.17], [0.0, 6.64, 12.84], [1.26, 3.48, 13.53], [4.11, 3.48, 13.53], [2.68, 1.34, 13.62], [4.11, 6.48, 13.72], [1.26, 6.48, 13.72], [5.36, 3.31, 14.41], [5.36, 1.93, 15.06], [2.68, 4.93, 15.35], [0.0, 4.4, 15.5], [2.68, 0.25, 15.95], [0.0, 7.0, 16.09], [2.68, 2.73, 16.39], [2.68, 1.35, 17.04], [3.94, 5.45, 17.73], [1.42, 5.45, 17.73], [0.0, 3.32, 17.83], [1.42, 1.18, 17.92], [3.94, 1.18, 17.92], [2.68, 5.29, 18.61], [2.68, 3.9, 19.26], [0.0, 6.91, 19.56], [2.68, 6.38, 19.7], [0.0, 2.23, 20.15], [2.68, 1.7, 20.3], [0.0, 4.71, 20.59], [0.0, 3.33, 21.24], [1.26, 0.16, 21.93], [4.11, 0.16, 21.93], [2.68, 5.3, 22.03], [4.11, 3.16, 22.12], [1.26, 3.16, 22.12], [5.36, 7.22, 22.82], [5.33, 5.79, 23.33], [2.7, 1.43, 23.85], [0.01, 0.99, 23.98], [2.64, 3.91, 24.41], [0.01, 3.66, 24.3], [2.56, 6.42, 24.5], [2.61, 5.16, 25.35], [3.67, 1.47, 26.54], [1.3, 1.99, 26.72], [5.35, 14.32, 26.84], [1.37, 5.03, 26.24], [3.92, 5.13, 26.14], [2.52, 1.6, 27.56], [2.12, 0.31, 28.33], [5.06, 3.59, 27.52], [3.03, 2.65, 28.61], [2.68, 10.96, 7.42], [5.36, 10.32, 7.91], [2.69, 13.47, 8.03], [2.68, 12.04, 8.51], [3.99, 8.83, 9.36], [1.38, 8.83, 9.36], [0.0, 13.98, 9.53], [1.41, 11.82, 9.43], [3.96, 11.81, 9.43], [2.68, 8.65, 10.17], [2.68, 14.54, 10.85], [0.0, 10.24, 11.21], [2.68, 9.74, 11.28], [5.36, 12.82, 11.75], [2.68, 12.31, 11.82], [0.0, 8.02, 12.17], [0.0, 13.92, 12.84], [1.26, 10.75, 13.53], [4.11, 10.75, 13.53], [2.68, 8.61, 13.62], [4.11, 13.75, 13.72], [1.26, 13.75, 13.72], [5.36, 10.58, 14.41], [5.36, 9.2, 15.06], [2.68, 12.21, 15.35], [0.0, 11.68, 15.5], [2.68, 7.53, 15.95], [0.0, 14.27, 16.09], [2.68, 10.0, 16.39], [2.68, 8.62, 17.04], [3.94, 12.73, 17.73], [1.42, 12.73, 17.73], [0.0, 10.59, 17.83], [1.42, 8.45, 17.92], [3.94, 8.45, 17.92], [2.68, 12.56, 18.61], [2.68, 11.18, 19.26], [0.0, 14.18, 19.56], [2.68, 13.65, 19.7], [0.0, 9.5, 20.15], [2.68, 8.97, 20.3], [0.0, 11.98, 20.59], [0.0, 10.6, 21.24], [1.26, 7.43, 21.93], [4.11, 7.43, 21.93], [2.68, 12.57, 22.03], [4.11, 10.43, 22.12], [1.26, 10.43, 22.12], [0.0, 14.5, 22.82], [0.03, 13.06, 23.33], [2.67, 8.7, 23.85], [5.35, 8.26, 23.98], [2.72, 11.18, 24.41], [5.35, 10.94, 24.3], [2.8, 13.69, 24.5], [2.75, 12.43, 25.35], [4.07, 9.27, 26.72], [1.69, 8.74, 26.54], [0.01, 7.04, 26.85], [1.44, 12.41, 26.14], [4.0, 12.3, 26.24], [2.84, 8.88, 27.56], [3.23, 7.58, 28.33], [0.3, 10.87, 27.52], [2.33, 9.92, 28.61], [3.28, 7.73, 48.56], [2.09, 5.31, 48.56], [1.68, 7.0, 47.61], [3.68, 4.57, 47.61], [5.23, 5.83, 46.79], [0.13, 3.4, 46.79], [2.68, 5.9, 46.18], [2.68, 8.33, 46.18], [1.1, 4.66, 45.35], [4.26, 7.09, 45.35], [4.68, 4.12, 44.43], [0.68, 6.54, 44.43], [3.38, 6.55, 43.57], [1.98, 4.13, 43.57], [1.53, 7.1, 42.65], [3.83, 4.68, 42.65], [5.3, 8.27, 41.74], [0.06, 5.85, 41.74], [2.74, 3.45, 41.26], [2.62, 5.87, 41.26], [1.15, 4.62, 40.35], [4.21, 7.04, 40.35], [4.67, 5.17, 39.44], [0.68, 7.6, 39.43], [3.37, 7.59, 38.58], [1.99, 5.17, 38.58], [1.53, 7.05, 37.66], [3.83, 4.62, 37.66], [5.3, 5.87, 36.75], [0.06, 3.45, 36.75], [2.74, 5.85, 36.27], [2.62, 8.27, 36.27], [1.15, 4.68, 35.36], [4.21, 7.1, 35.36], [4.63, 4.16, 34.48], [0.68, 6.56, 34.43], [3.34, 6.58, 33.59], [1.95, 4.14, 33.58], [1.53, 7.1, 32.65], [3.77, 4.7, 32.7], [5.35, 8.3, 31.74], [5.3, 5.91, 31.75], [2.73, 3.45, 31.3], [2.54, 5.87, 31.2], [1.0, 4.6, 30.54], [4.31, 7.11, 30.19], [5.01, 5.4, 29.23], [0.56, 7.83, 29.3], [3.28, 12.58, 48.56], [2.09, 10.16, 48.56], [1.68, 11.85, 47.61], [3.68, 9.42, 47.61], [5.23, 10.68, 46.79], [0.13, 8.25, 46.79], [2.68, 10.75, 46.18], [2.68, 13.18, 46.18], [1.1, 9.51, 45.35], [4.26, 11.94, 45.35], [4.68, 8.97, 44.43], [0.68, 11.39, 44.43], [3.38, 11.4, 43.57], [1.98, 8.98, 43.57], [1.53, 11.95, 42.65], [3.83, 9.52, 42.65], [5.3, 13.12, 41.74], [0.06, 10.7, 41.74], [2.74, 8.29, 41.26], [2.62, 10.72, 41.26], [1.15, 9.47, 40.35], [4.21, 11.89, 40.35], [4.67, 10.02, 39.44], [0.68, 12.44, 39.43], [3.37, 12.44, 38.58], [1.99, 10.02, 38.58], [1.53, 11.89, 37.66], [3.83, 9.47, 37.66], [5.3, 10.72, 36.75], [0.06, 8.3, 36.75], [2.74, 10.7, 36.27], [2.62, 13.12, 36.27], [1.15, 9.53, 35.36], [4.21, 11.95, 35.36], [4.67, 8.98, 34.45], [0.73, 11.43, 34.48], [3.41, 11.41, 33.58], [1.99, 8.98, 33.58], [1.59, 11.97, 32.7], [3.83, 9.49, 32.66], [0.06, 13.18, 31.75], [0.08, 10.73, 31.89], [2.81, 8.27, 31.25], [2.63, 10.72, 31.3], [1.16, 9.44, 30.4], [4.36, 11.88, 30.54], [4.84, 10.19, 29.57], [0.35, 12.68, 29.23], [3.28, 2.88, 48.56], [2.09, 0.46, 48.56], [1.68, 2.15, 47.61], [3.68, 14.27, 47.61], [5.23, 0.98, 46.79], [0.13, 13.1, 46.79], [2.68, 1.05, 46.18], [2.68, 3.48, 46.18], [1.1, 14.36, 45.35], [4.26, 2.24, 45.35], [4.68, 13.82, 44.43], [0.68, 1.69, 44.43], [3.38, 1.71, 43.57], [1.98, 13.83, 43.57], [1.53, 2.25, 42.65], [3.83, 14.37, 42.65], [5.3, 3.43, 41.74], [0.06, 1.0, 41.74], [2.74, 13.14, 41.26], [2.62, 1.02, 41.26], [1.15, 14.32, 40.35], [4.21, 2.19, 40.35], [4.67, 0.32, 39.44], [0.68, 2.75, 39.43], [3.37, 2.75, 38.58], [1.99, 0.32, 38.58], [1.53, 2.2, 37.66], [3.83, 14.32, 37.66], [5.3, 1.02, 36.75], [0.06, 13.14, 36.75], [2.74, 1.0, 36.27], [2.62, 3.42, 36.27], [1.15, 14.37, 35.36], [4.21, 2.25, 35.36], [4.68, 13.83, 34.43], [0.69, 1.71, 34.45], [3.37, 1.71, 33.58], [2.02, 13.85, 33.59], [1.53, 2.22, 32.66], [3.83, 14.38, 32.65], [5.27, 3.46, 31.89], [0.01, 1.02, 31.74], [2.82, 13.14, 31.2], [2.55, 0.99, 31.25], [1.05, 14.38, 30.19], [4.19, 2.16, 30.4], [4.79, 0.56, 29.3], [0.52, 2.92, 29.57]], "largest_force_eV_per_A": 0.011}, "notes_on_the_results": {"warnings": ["Alone, the slab of HfO₂ has rearranged, moving an atom of O by 2.0 Å. Its bare levels are that slab's, and the work is measured against it.", "The joined cell is the search's own, and wasn't started again from the lower bare film, so it may not be the lowest. A lower one would have a higher work, and could have another line-up and dipole.", "The comparison with measurements had each search's own bare slabs and joined cell, so it doesn't test a work that is found this way."]}, "run_times": ["structure search with the learned potential PET-MAD and D3 (274 atoms): 986 s on 16 vCPUs (AMD EPYC).", "r²SCAN+rVV10 potentials and edges of a bulk crystal in our DFT code, 2 runs (13 to 24 atoms): 6 to 12 s each on 16 vCPUs (AMD EPYC, Intel Xeon).", "HSE06 band edges of a bulk crystal in our DFT code (13 atoms): 11 s on 16 vCPUs (AMD EPYC).", "HSE06 band edges of a bulk crystal in our DFT code (24 atoms): 25 s on 60 vCPUs (AMD EPYC).", "r²SCAN+rVV10 relaxation of a slab in our DFT code, 3 runs (130 to 274 atoms): 146 to 1,872 s each on 16 vCPUs (AMD EPYC, Intel Xeon).", "r²SCAN+rVV10 single point of a slab in our DFT code, 3 runs (130 to 274 atoms): 108 to 600 s each on 16 vCPUs (AMD EPYC, Intel Xeon).", "r²SCAN+rVV10 relaxation of the film that starts from the table's slab in our DFT code (144 atoms): 483 s on 16 vCPUs (Intel Xeon).", "r²SCAN+rVV10 single point of the film that starts from the table's slab in our DFT code (144 atoms): 255 s on 16 vCPUs (Intel Xeon).", "HSE06 band edges of Sr₃P₂O₈, at listed points and over the zone, in our DFT code (13 atoms): 11 s on 16 vCPUs (AMD EPYC).", "HSE06 band edges of HfO₂, at listed points and over the zone, in our DFT code (24 atoms): 34 s on 16 vCPUs (AMD EPYC)."]}